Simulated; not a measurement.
{"formula": "HfGa2Al", "space_group": "I-4m2", "property": "Bader charges", "method": {"name": "r²SCAN, with Bader's analysis of the density", "program": "our DFT code", "known_error": "In our tests on over 100 crystals, our DFT code's and VASP's mean charges of an element differed by 0.01 e in the median, and by about 0.3 e at most, in perchlorates, where our DFT code's match a calculation with all the electrons."}, "notes": ["Sites are numbered by element in the order of the structure's list, and are given only where an element's atoms differ by 0.05 e or more.", "A Bader charge is not an oxidation state: in a salt it's usually smaller, and in an alloy it also counts how the atoms share the space.", "Our own script averages the atoms' charges, and gives any maximum of the density on a bond between two like atoms of a non-metal or metalloid to those atoms.", "Electrons between the atoms, as in an electride, count as an atom's unless the density has a maximum there.", "The values leave out spin–orbit coupling."], "structure": {"cell": {"a": 3.861, "c": 9.032}, "sites": [["Hf", "2a", 0, 0, 0], ["Ga", "2b", 0, 0, 0.5], ["Ga", "2c", 0, 0.5, 0.25], ["Al", "2d", 0, 0.5, 0.75]], "relaxed_in": "r²SCAN", "starting_structure": "a guess, made by putting other elements into another crystal's structure, and relaxing or resizing it with learned potentials"}, "values": {"mean_charges_e": {"Hf": 1.17, "Ga": -0.82, "Al": 0.46}, "charges_of_unlike_sites_e": {"Ga1": -0.71, "Ga2": -0.93}, "mean_basin_volumes_Å3": {"Hf": 15.3, "Ga": 19.1, "Al": 13.8}}, "ground_state": {"method": "r²SCAN", "program": "our DFT code", "energy_above_hull_meV_per_atom": 0, "magnetic_order": "none"}, "run_times": {"this_property": ["Our DFT code, r²SCAN single point with Bader charges (4 atoms, 3,200 k-points): 28 s on 4 vCPUs (AMD EPYC)."]}}